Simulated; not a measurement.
{"formula": "KTlTe", "space_group": "Pnma", "property": "Bader charges", "method": {"name": "r²SCAN+rVV10, with Bader's analysis of the density", "program": "our DFT code", "known_error": "In our tests on over 100 crystals, our DFT code's and VASP's mean charges of an element differed by 0.01 e in the median, and by about 0.3 e at most, in perchlorates, where our DFT code's match a calculation with all the electrons."}, "notes": ["A Bader charge is not an oxidation state: in a salt it's usually smaller, and in an alloy it also counts how the atoms share the space.", "Our own script averages the atoms' charges, and gives any maximum of the density on a bond between two like atoms of a non-metal or metalloid to those atoms.", "The values leave out spin–orbit coupling.", "The remaining notes are on the crystal's structure and ground state.", "Without spin–orbit coupling, a narrow gap in r²SCAN+rVV10 of a compound of Sb, Te, Hg or Tl can be too wide as well as too narrow.", "With spin–orbit coupling a gap in r²SCAN+rVV10 is usually too narrow, so it needn't be nearer the real one than the gap without."], "structure": {"cell": {"a": 7.356, "b": 5.494, "c": 10.695}, "sites": [["K", "4c", 0.1783, 0.25, 0.0984], ["Tl", "4c", 0.5005, 0.25, 0.8175], ["Te", "4c", 0.2062, 0.25, 0.4175]], "relaxed_in": "r²SCAN+rVV10", "starting_structure": "a guess, made by putting other elements into another crystal's structure, and relaxing or resizing it with learned potentials"}, "values": {"mean_charges_e": {"K": 0.78, "Tl": 0.29, "Te": -1.07}, "mean_basin_volumes_Å3": {"K": 21.9, "Tl": 36.3, "Te": 49.9}}, "ground_state": {"method": "r²SCAN+rVV10", "program": "our DFT code", "energy_above_hull_meV_per_atom": 0, "magnetic_order": "none"}, "run_times": {"this_property": ["Our DFT code, r²SCAN+rVV10 single point with Bader charges (12 atoms, 96 k-points): 64 s on 4 vCPUs (Intel Xeon)."]}}